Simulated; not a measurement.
{"formula": "GeNb2O6", "space_group": "R3m", "property": "phonon spectrum", "method": {"name": "harmonic phonons by finite displacements in r²SCAN", "program": "The DFT code for the forces and phonopy 4.13 for the interpolation, with our own scripts for the force constants and sums", "known_error": "In our tests of r²SCAN on insulators without moments, the highest optical frequency at Γ, without any longitudinal shift, was typically 1.3% from the measured one (91 crystals) and the entropy at 298 K 1.2% (62), with nine in ten within about 6 and 4%, but one soft polar mode was 30% too low."}, "notes": ["The force constants are from frozen waves at 4 distinct wavevectors, on a superlattice that is at least 14 Å across.", "The LO–TO splitting is from Born charges and ε∞ found by perturbation theory with r²SCAN.", "The optical frequencies at Γ are without the shift of the longitudinal modes.", "The sums over the modes are given whether or not the crystal survives to each temperature, and leave out anharmonicity and thermal expansion.", "An instability between the calculated wavevectors could be missed, as could a weak one to a uniform strain.", "The Debye temperature is that of a Debye spectrum with the same mean frequency, and can lie far from the usual one, which rests on the sound waves.", "The dispersion's lines are in the reciprocal axes of the conventional cell, and run from Γ up to the wave that doubles the primitive cell. A point with * is interpolated, which is least sure for the lowest branches, and can make a real mode imaginary. At ζ = 0 the longitudinal modes have their shift for that direction.", "Wavevectors q are in the reciprocal axes of the conventional cell.", "The remaining notes are on the crystal's structure and ground state.", "The gap in r²SCAN is typically 20 to 30% too narrow, by our tests."], "caution": "The crystal's structure or ground state is in some doubt; see the notes after the results.", "structure": {"cell": {"a": 10.513, "c": 11.497}, "sites": [["Ge", "3a", 0, 0, 0], ["Ge", "3a", 0, 0, 0.2375], ["Ge", "3a", 0, 0, 0.5761], ["Nb", "18c", 0.0156, 0.3389, 0.1217], ["O", "9b", 0.0839, 0.9161, 0.1143], ["O", "9b", 0.155, 0.845, 0.7712], ["O", "9b", 0.1826, 0.8174, 0.4978], ["O", "9b", 0.2366, 0.7634, 0.1602], ["O", "18c", 0.0503, 0.3803, 0.9675]], "relaxed_in": "r²SCAN", "starting_structure": "a guess, made by putting other elements into another crystal's structure, and relaxing or resizing it with learned potentials"}, "values": {"has_imaginary_modes": false, "highest_frequency_cm-1": 962, "optical_frequencies_at_gamma_cm-1": [65, 68, 68, 81, 105, 105, 108, 117, 117, 118, 127, 127, 138, 163, 163, 166, 166, 182, 186, 186, 190, 209, 209, 221, 221, 226, 240, 242, 242, 250, 259, 259, 264, 264, 266, 287, 290, 300, 300, 306, 306, 325, 325, 335, 352, 352, 361, 363, 385, 385, 395, 395, 423, 423, 424, 427, 438, 444, 444, 478, 478, 484, 484, 496, 535, 579, 587, 597, 633, 664, 664, 698, 698, 895, 896, 896, 955, 955], "highest_longitudinal_frequency_at_gamma_cm-1": 956, "frequencies_at_zone_boundary_cm-1": {"q = (1/2, 0, 1/2)": [50, 61, 69, 71, 78, 80, 92, 103, 115, 115, 117, 120, 129, 132, 133, 140, 149, 151, 156, 156, 181, 183, 187, 199, 200, 211, 218, 221, 225, 229, 238, 242, 251, 253, 260, 265, 270, 283, 292, 298, 302, 304, 308, 324, 327, 328, 342, 343, 359, 362, 370, 384, 387, 395, 407, 416, 421, 426, 441, 442, 457, 463, 468, 482, 482, 489, 518, 558, 567, 596, 641, 647, 652, 670, 698, 830, 891, 898, 914, 954, 962], "q = (0, 0, 3/2)": [54, 54, 63, 74, 74, 90, 106, 106, 110, 110, 112, 131, 132, 132, 146, 146, 151, 154, 154, 167, 167, 183, 183, 183, 184, 205, 205, 214, 223, 231, 231, 238, 238, 254, 274, 283, 283, 283, 283, 296, 300, 300, 304, 317, 323, 323, 332, 342, 342, 366, 373, 373, 379, 390, 390, 410, 432, 432, 443, 445, 445, 473, 474, 474, 488, 488, 516, 557, 591, 601, 639, 639, 650, 650, 705, 834, 834, 929, 934, 934, 952], "q = (0, 1/2, 1)": [57, 62, 65, 69, 75, 89, 92, 102, 106, 115, 116, 124, 129, 132, 138, 143, 146, 154, 156, 167, 174, 176, 178, 198, 203, 207, 214, 221, 234, 235, 236, 247, 248, 250, 266, 270, 278, 283, 286, 294, 302, 304, 313, 315, 320, 327, 338, 346, 360, 361, 369, 370, 378, 401, 404, 406, 422, 429, 449, 450, 454, 464, 471, 478, 485, 491, 503, 555, 581, 598, 606, 614, 668, 684, 689, 819, 854, 927, 935, 941, 957]}, "dispersion_cm-1": {"(ζ, 0, 0)": {"ζ = 0": [0, 0, 0, 65, 68, 72, 81, 105, 108, 108, 117, 117, 118, 127, 138, 148, 163, 163, 166, 182, 184, 186, 190, 198, 209, 210, 221, 222, 226, 240, 242, 250, 255, 259, 261, 264, 266, 287, 290, 294, 300, 305, 306, 325, 325, 335, 348, 352, 361, 363, 381, 385, 391, 395, 411, 423, 424, 424, 427, 438, 444, 452, 478, 484, 484, 496, 535, 548, 579, 587, 597, 633, 664, 697, 698, 799, 895, 896, 936, 955, 956], "ζ = 3/4*": [52, 60, 61, 71, 73, 82, 84, 97, 104, 114, 114, 125, 132, 135, 142, 148, 149, 151, 164, 170, 170, 178, 181, 195, 196, 215, 221, 223, 228, 232, 239, 243, 249, 251, 269, 269, 275, 282, 288, 292, 301, 303, 310, 310, 326, 327, 339, 342, 357, 361, 370, 374, 376, 392, 399, 416, 423, 432, 441, 446, 448, 468, 475, 482, 486, 492, 502, 558, 584, 597, 603, 616, 667, 682, 689, 823, 855, 927, 929, 952, 952], "ζ = 3/2": [57, 62, 65, 69, 75, 89, 92, 102, 106, 115, 116, 124, 129, 132, 138, 143, 146, 154, 156, 167, 174, 176, 178, 198, 203, 207, 214, 221, 234, 235, 236, 247, 248, 250, 266, 270, 278, 283, 286, 294, 302, 304, 313, 315, 320, 327, 338, 346, 360, 361, 369, 370, 378, 401, 404, 406, 422, 429, 449, 450, 454, 464, 471, 478, 485, 491, 503, 555, 581, 598, 606, 614, 668, 684, 689, 819, 854, 927, 935, 941, 957]}, "(ζ, ζ, 0)": {"ζ = 0": [0, 0, 0, 65, 68, 72, 81, 105, 108, 108, 117, 117, 118, 127, 138, 148, 163, 163, 166, 182, 184, 186, 190, 198, 209, 210, 221, 222, 226, 240, 242, 250, 255, 259, 261, 264, 266, 287, 290, 294, 300, 305, 306, 325, 325, 335, 348, 352, 361, 363, 381, 385, 391, 395, 411, 423, 424, 424, 427, 438, 444, 452, 478, 484, 484, 496, 535, 548, 579, 587, 597, 633, 664, 697, 698, 799, 895, 896, 936, 955, 956], "ζ = 1/3*": [49, 57, 64, 66, 72, 83, 100, 104, 105, 112, 118, 122, 127, 131, 135, 140, 143, 148, 157, 169, 176, 185, 191, 194, 200, 214, 215, 222, 227, 234, 238, 246, 249, 255, 266, 271, 274, 281, 284, 297, 306, 306, 311, 316, 321, 327, 337, 348, 361, 367, 369, 374, 381, 400, 404, 413, 419, 431, 445, 452, 458, 459, 465, 476, 486, 491, 516, 551, 579, 596, 602, 623, 663, 687, 692, 812, 867, 914, 936, 947, 959], "ζ = 1/2": [57, 62, 65, 69, 75, 89, 92, 102, 106, 115, 116, 124, 129, 132, 138, 143, 146, 154, 156, 167, 174, 176, 178, 198, 203, 207, 214, 221, 234, 235, 236, 247, 248, 250, 266, 270, 278, 283, 286, 294, 302, 304, 313, 315, 320, 327, 338, 346, 360, 361, 369, 370, 378, 401, 404, 406, 422, 429, 449, 450, 454, 464, 471, 478, 485, 491, 503, 555, 581, 598, 606, 614, 668, 684, 689, 819, 854, 927, 935, 941, 957]}, "(0, 0, ζ)": {"ζ = 0": [0, 0, 0, 65, 68, 68, 81, 105, 105, 110, 117, 117, 118, 127, 127, 139, 163, 163, 166, 166, 186, 186, 188, 196, 209, 209, 221, 221, 229, 241, 242, 242, 250, 259, 259, 264, 264, 272, 287, 300, 300, 306, 306, 318, 325, 325, 352, 352, 356, 361, 363, 385, 385, 395, 395, 423, 423, 424, 427, 444, 444, 470, 478, 478, 484, 484, 498, 542, 583, 587, 597, 664, 664, 698, 698, 888, 895, 896, 896, 955, 955], "ζ = 3/4*": [48, 55, 55, 69, 69, 87, 95, 97, 97, 112, 112, 119, 139, 139, 147, 151, 151, 156, 161, 161, 175, 175, 184, 200, 200, 218, 218, 222, 224, 224, 241, 245, 254, 256, 256, 272, 272, 285, 289, 289, 291, 309, 309, 313, 332, 332, 339, 346, 346, 358, 368, 376, 376, 395, 395, 418, 431, 431, 431, 443, 443, 479, 479, 484, 487, 487, 491, 562, 582, 591, 624, 624, 667, 683, 683, 851, 851, 924, 926, 954, 954], "ζ = 3/2": [54, 54, 63, 74, 74, 90, 106, 106, 110, 110, 112, 131, 132, 132, 146, 146, 151, 154, 154, 167, 167, 183, 183, 183, 184, 205, 205, 214, 223, 231, 231, 238, 238, 254, 274, 283, 283, 283, 283, 296, 300, 300, 304, 317, 323, 323, 332, 342, 342, 366, 373, 373, 379, 390, 390, 410, 432, 432, 443, 445, 445, 473, 474, 474, 488, 488, 516, 557, 591, 601, 639, 639, 650, 650, 705, 834, 834, 929, 934, 934, 952]}}, "density_of_states": {"bin_width_cm-1": 50, "percent_of_modes": [1, 8, 12, 9, 10, 9, 9, 8, 7, 8, 1, 3, 3, 3, 0, 0, 1, 1, 3, 2]}, "mean_frequency_cm-1": 347, "mean_frequency_by_element_cm-1": {"Ge": 151, "Nb": 248, "O": 413}, "debye_temperature_of_the_mean_frequency_K": 665, "widest_gap_cm-1": 93, "branch_groups": [{"branches": 75, "range_cm-1": [0, 706], "kinetic_energy_percent": {"O": 64, "Nb": 24, "Ge": 12}}, {"branches": 6, "range_cm-1": [799, 962], "kinetic_energy_percent": {"O": 94}}], "zero_point_energy_meV_per_atom": 64.5, "vibrational_free_energy_meV_per_atom": {"50 K": 64, "100 K": 62, "200 K": 52, "298 K": 34, "600 K": -57, "1000 K": -234}, "vibrational_entropy_J_per_K_mol_atoms": {"50 K": 1.6, "100 K": 5.6, "200 K": 14.0, "298 K": 21.1, "600 K": 36.1, "1000 K": 48.3}, "isochoric_heat_capacity_J_per_K_mol_atoms": {"50 K": 3.4, "100 K": 8.6, "200 K": 15.8, "298 K": 19.4, "600 K": 23.1, "1000 K": 24.2}, "isochoric_specific_heat_at_298_K_J_per_g_K": 0.492, "mean_on_site_force_constant_N_per_m": {"Ge": 136, "Nb": 498, "O": 209}, "rms_displacement_along_one_axis_at_298_K_Å": {"Ge": 0.101, "Nb": 0.074, "O": 0.094}, "rms_displacement_along_one_axis_at_0_K_Å": {"Ge": 0.046, "Nb": 0.035, "O": 0.06}, "rms_displacement_by_axis_at_298_K_Å": {"Ge": {"c": 0.076, "perpendicular to c": 0.112}, "Nb": {"c": 0.069, "perpendicular to c": 0.077}, "O": {"c": 0.093, "perpendicular to c": 0.095}}}, "ground_state": {"method": "r²SCAN", "program": "dft", "energy_above_hull_meV_per_atom": 75, "magnetic_order": "none"}, "notes_on_the_results": {"notes": ["The zone's boundary is listed only where a wave doubles the cell. The softest mode there has 56% of its kinetic energy on Nb, 26% on Ge and 18% on O, and moves the atoms mostly perpendicular to c. Ge moves furthest.", "The remaining notes are on the crystal's structure and ground state.", "Another structure of this formula, one built by analogy with a form of SnNb₂O₆, in space group Cc, lies 57 meV per atom below the crystal."]}, "run_times": {"this_property": ["r²SCAN single point, 140 runs: from 18 s (27 atoms, 128 k-points) to 3.6 min (54 atoms, 64 k-points) on 16 vCPUs, summing to 2.2 h.", "r²SCAN DFPT permittivity and Born charges with their ground state (27 atoms, 54 k-points, further k-points of its own for the field's response): 43 s on 16 vCPUs (Intel Xeon).", "phonopy, phonon spectrum and thermal properties from given force constants (27 atoms): 10 s on 4 vCPUs (Intel Xeon).", "phonopy, phonon density of states from given force constants (27 atoms): 3 s on 4 vCPUs (Intel Xeon).", "phonopy, phonon dispersion from given force constants (27 atoms): 2 s on 4 vCPUs (Intel Xeon).", "Together these used 36 vCPU-hours."]}}